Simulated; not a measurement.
{"series": "added HX (1.7 per nm², or 1/2 for each (1×1) cell of the unreconstructed face (a tetragonal cell, with twice the cubic one's area)), on a rearranged form of hydroxylated tetragonal SrTiO₃(001), SrO-ended, with OH that bridge two Sr and lattice OH", "what_changes": "the halogen X", "about": "These values are gathered from the members' own records, and the series may have further members that aren't given here. A pair of members is compared in the methods that have both. The methods disagree on it if two put it in opposite orders, each by more than any stated margin, and it's otherwise too close to tell if one is within that margin. Signs are counted likewise. A percentage is null where the mean size is within the margin. Agreement between methods doesn't show that they're right.", "quantities": [{"quantity": "the mean energy of HX(g) → HX(surface, split or whole), in eV", "methods_and_checks": ["r²SCAN+rVV10, on the lowest structures that a search on learned potentials and DFT's relaxations found. A mean or a change counts from the starting surface. RPBE, rev-vdW-DF2 and HSE06 are single points on the r²SCAN+rVV10 structures and lattice, and of those only rev-vdW-DF2 has dispersion. The cell keeps the untreated lattice, so a modified layer can be strained. Energies have no zero-point, thermal or spin–orbit terms, and none is a barrier. These values haven't been checked against measurements. The starting surface is a rearranged form, which a search with nothing added found below the surface as it was first made."], "members": [{"member": "F", "note": "The added atoms lie on the surface, and break none of its back bonds. Still whole: 0 of the 2 HF. New bonds among the surface's own atoms: 1 Sr–O. Formed, and still on the surface: 1 H₂O (1 bonded to an atom of the surface).", "r²SCAN+rVV10": -1.84, "RPBE": -1.29, "rev-vdW-DF2": -1.66, "HSE06": -1.58}, {"member": "Cl", "note": "Back bonds broken in the cell: 2 (2 of them to the starting surface's bridging OH, NHₓ or F). Added atoms that lie beneath a neighbour, other than H on N, O or a halogen: 0. Still whole: 0 of the 2 HCl. New bonds among the surface's own atoms: 2 Sr–O. Formed, and still on the surface: 2 H₂O (2 bonded to an atom of the surface).", "r²SCAN+rVV10": -2.11, "RPBE": -1.51, "rev-vdW-DF2": -1.88, "HSE06": -1.85}], "agreement": {"margin": 0.03, "all methods": {"on_each_member's_sign": {"agree": 2, "disagree": 0}, "on_each_pair's_order": {"agree": 1, "disagree": 0}}, "RPBE against r²SCAN+rVV10": {"on_each_member's_sign": {"agree": 2, "disagree": 0}, "on_each_pair's_order": {"agree": 1, "disagree": 0}, "mean_difference": 0.575, "mean_absolute_difference_as_percent_of_the_mean_size": 29.1, "mean_absolute_difference_in_changes_between_members_as_percent_of_their_mean_size": 18.5}, "rev-vdW-DF2 against r²SCAN+rVV10": {"on_each_member's_sign": {"agree": 2, "disagree": 0}, "on_each_pair's_order": {"agree": 1, "disagree": 0}, "mean_difference": 0.205, "mean_absolute_difference_as_percent_of_the_mean_size": 10.4, "mean_absolute_difference_in_changes_between_members_as_percent_of_their_mean_size": 18.5}, "HSE06 against r²SCAN+rVV10": {"on_each_member's_sign": {"agree": 2, "disagree": 0}, "on_each_pair's_order": {"agree": 1, "disagree": 0}, "mean_difference": 0.26, "mean_absolute_difference_as_percent_of_the_mean_size": 13.2, "mean_absolute_difference_in_changes_between_members_as_percent_of_their_mean_size": 0.0}}}, {"quantity": "the rise of the vacuum level over the slab's inside, in eV", "methods_and_checks": [{"for": ["F"], "about": "r²SCAN+rVV10, on the lowest structures that a search on learned potentials and DFT's relaxations found. A mean or a change counts from the starting surface. RPBE, rev-vdW-DF2 and HSE06 are single points on the r²SCAN+rVV10 structures and lattice, and of those only rev-vdW-DF2 has dispersion. The cell keeps the untreated lattice, so a modified layer can be strained. Energies have no zero-point, thermal or spin–orbit terms, and none is a barrier. These values haven't been checked against measurements. The starting surface is a rearranged form, which a search with nothing added found below the surface as it was first made."}, {"for": ["Cl"], "about": "r²SCAN+rVV10, on the lowest structures that a search on learned potentials and DFT's relaxations found. A mean or a change counts from the starting surface. RPBE, rev-vdW-DF2 and HSE06 are single points on the r²SCAN+rVV10 structures and lattice, and of those only rev-vdW-DF2 has dispersion. The cell keeps the untreated lattice, so a modified layer can be strained. Energies have no zero-point, thermal or spin–orbit terms, and none is a barrier. These values haven't been checked against measurements. The starting surface is a rearranged form, which a search with nothing added found below the surface as it was first made. A rebuilt layer's shift of levels depends on the structure that its search ended in, which all the methods share. In 76 such layers a second search moved it by a mean 22% (0.24 eV) in r²SCAN+rVV10, and by up to 2 eV, with a change of sign. It moved 78 plain overlayers' shifts by a mean 4%, and seven of those by 0.05 to 0.5 eV."}], "members": [{"member": "F", "r²SCAN+rVV10": 0.74, "RPBE": 0.71, "rev-vdW-DF2": 0.71, "HSE06": 0.75}, {"member": "Cl", "r²SCAN+rVV10": 0.98, "RPBE": 0.96, "rev-vdW-DF2": 0.94, "HSE06": 0.99}], "agreement": {"margin": 0.03, "all methods": {"on_each_member's_sign": {"agree": 2, "disagree": 0}, "on_each_pair's_order": {"agree": 1, "disagree": 0}}, "RPBE against r²SCAN+rVV10": {"on_each_member's_sign": {"agree": 2, "disagree": 0}, "on_each_pair's_order": {"agree": 1, "disagree": 0}, "mean_difference": -0.025, "mean_absolute_difference_as_percent_of_the_mean_size": 2.9, "mean_absolute_difference_in_changes_between_members_as_percent_of_their_mean_size": 4.2}, "rev-vdW-DF2 against r²SCAN+rVV10": {"on_each_member's_sign": {"agree": 2, "disagree": 0}, "on_each_pair's_order": {"agree": 1, "disagree": 0}, "mean_difference": -0.035, "mean_absolute_difference_as_percent_of_the_mean_size": 4.1, "mean_absolute_difference_in_changes_between_members_as_percent_of_their_mean_size": 4.2}, "HSE06 against r²SCAN+rVV10": {"on_each_member's_sign": {"agree": 2, "disagree": 0}, "on_each_pair's_order": {"agree": 1, "disagree": 0}, "mean_difference": 0.01, "mean_absolute_difference_as_percent_of_the_mean_size": 1.2, "mean_absolute_difference_in_changes_between_members_as_percent_of_their_mean_size": 0.0}}}, {"quantity": "the energy to take off H₂O(g), in eV", "methods_and_checks": ["r²SCAN+rVV10. Each value is one local removal from the lowest structure that a search found, with ligands from within 5 Å. What stays behind was only relaxed, so a value is an upper bound, and can jump by several eV between members with the atom that was within reach and how well its hole heals. All the methods share those structures, so their agreement doesn't make such a jump a trend in etching. None has been checked against a measurement. RPBE, rev-vdW-DF2 and HSE06 are single points on the r²SCAN+rVV10 structures and lattice, and of those only rev-vdW-DF2 has dispersion. The cell keeps the untreated lattice, so a modified layer can be strained. Energies have no zero-point, thermal or spin–orbit terms, and none is a barrier."], "members": [{"member": "F", "note": "Bonds cut: 2 Sr–O and 1 O–H. It had 1 of its 2 ligands, and took 1 from other atoms.", "r²SCAN+rVV10": 1.23, "RPBE": 0.59, "rev-vdW-DF2": 1.09, "HSE06": 0.97}, {"member": "Cl", "note": "Bonds cut: 2 Sr–O. It had 2 of its 2 ligands already.", "r²SCAN+rVV10": 1.02, "RPBE": 0.48, "rev-vdW-DF2": 0.89, "HSE06": 0.74}], "agreement": {"margin": 0.03, "all methods": {"on_each_member's_sign": {"agree": 2, "disagree": 0}, "on_each_pair's_order": {"agree": 1, "disagree": 0}}, "RPBE against r²SCAN+rVV10": {"on_each_member's_sign": {"agree": 2, "disagree": 0}, "on_each_pair's_order": {"agree": 1, "disagree": 0}, "mean_difference": -0.59, "mean_absolute_difference_as_percent_of_the_mean_size": 52.4, "mean_absolute_difference_in_changes_between_members_as_percent_of_their_mean_size": 47.6}, "rev-vdW-DF2 against r²SCAN+rVV10": {"on_each_member's_sign": {"agree": 2, "disagree": 0}, "on_each_pair's_order": {"agree": 1, "disagree": 0}, "mean_difference": -0.135, "mean_absolute_difference_as_percent_of_the_mean_size": 12.0, "mean_absolute_difference_in_changes_between_members_as_percent_of_their_mean_size": 4.8}, "HSE06 against r²SCAN+rVV10": {"on_each_member's_sign": {"agree": 2, "disagree": 0}, "on_each_pair's_order": {"agree": 1, "disagree": 0}, "mean_difference": -0.27, "mean_absolute_difference_as_percent_of_the_mean_size": 24.0, "mean_absolute_difference_in_changes_between_members_as_percent_of_their_mean_size": 9.5}}}]}